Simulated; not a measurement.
{"series": "Selective deposition: Hf(NMe₂)₄ [tetrakis(dimethylamido)hafnium] on a layer of each inhibitor on a disordered RuO₂ layer on Ru(0001), with 3.8 OH per nm² (a model of ruthenium's native oxide)", "what_changes": "the inhibitor", "about": "These values are gathered from the members' own records, and the series may have further members that aren't given here. A pair of members is compared in the methods that have both. The methods disagree on it if two put it in opposite orders, each by more than any stated margin, and it's otherwise too close to tell if one is within that margin. Signs are counted likewise. A percentage is null where the mean size is within the margin. Agreement between methods doesn't show that they're right.", "quantities": [{"quantity": "the whole precursor's adsorption energy on the full layer, in eV", "methods_and_checks": ["Plane-wave PAW DFT on slabs in the DFT code. Learned potentials proposed the structures, r²SCAN+rVV10 converged them, and any other method is a single point on those. Energies have no zero-point terms. Each member has the fastest of its searched reactions, by transition-state theory at 250 °C and 10 Pa, so the sort can change along the series. A product can fall back until its by-product leaves, or until a further step uses it up, which is assumed to take a second. An H atom that splits off an arriving molecule on a metal is assumed not to return. The layer is one packing in a small periodic cell, on an ideal slab, and a missing molecule repeats in every cell. A real layer has a range of gaps, and boundaries and dirt, and can spread aside to make room. A co-reactant can also change it, as by hydrolysing a silane's remaining ligands. So these numbers don't say whether a real film grows. No barrier in a layer has been checked against a measurement. Forty cases on layers were searched again, from another seed and with twice the effort. In r²SCAN+rVV10, 76 bound states moved by 0.06 eV on average (5% of the binding), and three were lower by 0.2 to 0.9 eV. 126 reactions' tops moved by 0.15 eV (13% of their mean distance from the gas's level): 12 were lower by 0.2 to 1.3 eV, and 14 higher by 0.2 to 1.0. So the fastest rate at 250 °C moved over a hundredfold on 17 of 75 faces. Both searches share their potentials and their rules for sites, and can miss the same path. These are calculated steps on ideal slabs, and no forecast of whether or where a film grows, even where the methods agree. A rule that we built on such steps called 22 of 50 published cases of selective deposition rightly (44%), where always saying “no selectivity” gets 25."], "members": [{"member": "AcOH [acetic acid]", "r²SCAN+rVV10": -1.44, "rev-vdW-DF2": -1.0, "optB88-vdW": -1.46}, {"member": "EtOH [ethanol]", "r²SCAN+rVV10": -1.06, "rev-vdW-DF2": -0.89, "optB88-vdW": -1.28}, {"member": "Hacac [acetylacetone (enol)]", "r²SCAN+rVV10": -1.53, "rev-vdW-DF2": -1.14, "optB88-vdW": -1.72}, {"member": "SiMe₂(NMe₂)₂ [bis(dimethylamino)dimethylsilane]", "r²SCAN+rVV10": -1.13, "rev-vdW-DF2": -0.7, "optB88-vdW": -1.13}, {"member": "SiMe₃(NMe₂) [(dimethylamino)trimethylsilane]", "r²SCAN+rVV10": -0.72, "rev-vdW-DF2": -0.61, "optB88-vdW": -0.92}, {"member": "aniline", "r²SCAN+rVV10": -0.69, "rev-vdW-DF2": -0.58, "optB88-vdW": -0.91}, {"member": "hexyne [3-hexyne]", "r²SCAN+rVV10": -3.25, "rev-vdW-DF2": -2.6, "optB88-vdW": -3.02}, {"member": "pyridine", "r²SCAN+rVV10": -1.63, "rev-vdW-DF2": -1.24, "optB88-vdW": -1.72}]}, {"quantity": "the energy of the fastest reaction's top on the full layer, from the reactants, in eV", "methods_and_checks": ["Plane-wave PAW DFT on slabs in the DFT code. Learned potentials proposed the structures, r²SCAN+rVV10 converged them, and any other method is a single point on those. Energies have no zero-point terms. Each member has the fastest of its searched reactions, by transition-state theory at 250 °C and 10 Pa, so the sort can change along the series. A product can fall back until its by-product leaves, or until a further step uses it up, which is assumed to take a second. An H atom that splits off an arriving molecule on a metal is assumed not to return. The layer is one packing in a small periodic cell, on an ideal slab, and a missing molecule repeats in every cell. A real layer has a range of gaps, and boundaries and dirt, and can spread aside to make room. A co-reactant can also change it, as by hydrolysing a silane's remaining ligands. So these numbers don't say whether a real film grows. No barrier in a layer has been checked against a measurement. Forty cases on layers were searched again, from another seed and with twice the effort. In r²SCAN+rVV10, 76 bound states moved by 0.06 eV on average (5% of the binding), and three were lower by 0.2 to 0.9 eV. 126 reactions' tops moved by 0.15 eV (13% of their mean distance from the gas's level): 12 were lower by 0.2 to 1.3 eV, and 14 higher by 0.2 to 1.0. So the fastest rate at 250 °C moved over a hundredfold on 17 of 75 faces. Both searches share their potentials and their rules for sites, and can miss the same path. These are calculated steps on ideal slabs, and no forecast of whether or where a film grows, even where the methods agree. A rule that we built on such steps called 22 of 50 published cases of selective deposition rightly (44%), where always saying “no selectivity” gets 25."], "members": [{"member": "AcOH [acetic acid]", "note": "[C₂H₃O₂]* + Hf(NMe₂)₄ → NMe₂* + [C₂H₃O₂]Hf(NMe₂)₃*, where the inhibitor's group is in square brackets. Its top is a constrained structure, and no saddle. Somewhere on its path other bonds changed too, or an inhibitor was pushed up.", "r²SCAN+rVV10": -1.47, "rev-vdW-DF2": -0.9, "optB88-vdW": -1.27}, {"member": "EtOH [ethanol]", "note": "Hf(NMe₂)₄ → C₈H₂₃HfN₄* + H*, by C–H scission. Its product has a HfC₈H₂₃N₄ with no bond to the face or the layer. Whether that would stay wasn't calculated.", "r²SCAN+rVV10": -0.34, "rev-vdW-DF2": -0.15, "optB88-vdW": -0.49}, {"member": "Hacac [acetylacetone (enol)]", "note": "O–H* + Hf(NMe₂)₄ → O–Hf(NMe₂)₃* + HNMe₂. Somewhere on its path other bonds changed too, or an inhibitor was pushed up.", "r²SCAN+rVV10": -1.24, "rev-vdW-DF2": -0.8, "optB88-vdW": -1.32}, {"member": "SiMe₂(NMe₂)₂ [bis(dimethylamino)dimethylsilane]", "note": "O–H* + Hf(NMe₂)₄ → O–Hf(NMe₂)₃* + HNMe₂. Its top is a constrained structure, and no saddle.", "r²SCAN+rVV10": -0.42, "rev-vdW-DF2": 0.23, "optB88-vdW": -0.24}, {"member": "SiMe₃(NMe₂) [(dimethylamino)trimethylsilane]", "note": "O–H* + Hf(NMe₂)₄ → O–Hf(NMe₂)₃* + HNMe₂. Its top is a constrained structure, and no saddle. Somewhere on its path other bonds changed too, or an inhibitor was pushed up.", "r²SCAN+rVV10": 0.5, "rev-vdW-DF2": 0.61, "optB88-vdW": 0.14}, {"member": "aniline", "note": "Hf(NMe₂)₄ → C₈H₂₃HfN₄* + H*, by C–H scission. Its product has a HfC₈H₂₃N₄ with no bond to the face or the layer. Whether that would stay wasn't calculated.", "r²SCAN+rVV10": 0.54, "rev-vdW-DF2": 0.85, "optB88-vdW": 0.43}, {"member": "hexyne [3-hexyne]", "note": "O–H* + Hf(NMe₂)₄ → O–Hf(NMe₂)₃* + HNMe₂.", "r²SCAN+rVV10": -2.67, "rev-vdW-DF2": -1.99, "optB88-vdW": -2.43}, {"member": "pyridine", "note": "O–H* + Hf(NMe₂)₄ → O–Hf(NMe₂)₃* + HNMe₂.", "r²SCAN+rVV10": -1.65, "rev-vdW-DF2": -1.19, "optB88-vdW": -1.68}]}, {"quantity": "the whole precursor's adsorption energy on the layer with one molecule missing, in eV", "methods_and_checks": ["Plane-wave PAW DFT on slabs in the DFT code. Learned potentials proposed the structures, r²SCAN+rVV10 converged them, and any other method is a single point on those. Energies have no zero-point terms. Each member has the fastest of its searched reactions, by transition-state theory at 250 °C and 10 Pa, so the sort can change along the series. A product can fall back until its by-product leaves, or until a further step uses it up, which is assumed to take a second. An H atom that splits off an arriving molecule on a metal is assumed not to return. The layer is one packing in a small periodic cell, on an ideal slab, and a missing molecule repeats in every cell. A real layer has a range of gaps, and boundaries and dirt, and can spread aside to make room. A co-reactant can also change it, as by hydrolysing a silane's remaining ligands. So these numbers don't say whether a real film grows. No barrier in a layer has been checked against a measurement. Forty cases on layers were searched again, from another seed and with twice the effort. In r²SCAN+rVV10, 76 bound states moved by 0.06 eV on average (5% of the binding), and three were lower by 0.2 to 0.9 eV. 126 reactions' tops moved by 0.15 eV (13% of their mean distance from the gas's level): 12 were lower by 0.2 to 1.3 eV, and 14 higher by 0.2 to 1.0. So the fastest rate at 250 °C moved over a hundredfold on 17 of 75 faces. Both searches share their potentials and their rules for sites, and can miss the same path. These are calculated steps on ideal slabs, and no forecast of whether or where a film grows, even where the methods agree. A rule that we built on such steps called 22 of 50 published cases of selective deposition rightly (44%), where always saying “no selectivity” gets 25."], "members": [{"member": "AcOH [acetic acid]", "note": "The full layer's own pose binds less well without the missing molecule.", "r²SCAN+rVV10": -1.11, "rev-vdW-DF2": -0.89, "optB88-vdW": -1.3}, {"member": "EtOH [ethanol]", "r²SCAN+rVV10": -1.1, "rev-vdW-DF2": -0.94, "optB88-vdW": -1.33}, {"member": "Hacac [acetylacetone (enol)]", "r²SCAN+rVV10": -1.51, "rev-vdW-DF2": -1.32, "optB88-vdW": -1.77}, {"member": "SiMe₂(NMe₂)₂ [bis(dimethylamino)dimethylsilane]", "r²SCAN+rVV10": -2.01, "rev-vdW-DF2": -1.67, "optB88-vdW": -2.13}, {"member": "SiMe₃(NMe₂) [(dimethylamino)trimethylsilane]", "r²SCAN+rVV10": -1.06, "rev-vdW-DF2": -0.84, "optB88-vdW": -1.25}, {"member": "aniline", "r²SCAN+rVV10": -1.01, "rev-vdW-DF2": -0.82, "optB88-vdW": -1.28}, {"member": "pyridine", "r²SCAN+rVV10": -2.05, "rev-vdW-DF2": -1.7, "optB88-vdW": -2.14}]}, {"quantity": "the energy of the fastest reaction's top on the layer with one molecule missing, from the reactants, in eV", "methods_and_checks": ["Plane-wave PAW DFT on slabs in the DFT code. Learned potentials proposed the structures, r²SCAN+rVV10 converged them, and any other method is a single point on those. Energies have no zero-point terms. Each member has the fastest of its searched reactions, by transition-state theory at 250 °C and 10 Pa, so the sort can change along the series. A product can fall back until its by-product leaves, or until a further step uses it up, which is assumed to take a second. An H atom that splits off an arriving molecule on a metal is assumed not to return. The layer is one packing in a small periodic cell, on an ideal slab, and a missing molecule repeats in every cell. A real layer has a range of gaps, and boundaries and dirt, and can spread aside to make room. A co-reactant can also change it, as by hydrolysing a silane's remaining ligands. So these numbers don't say whether a real film grows. No barrier in a layer has been checked against a measurement. Forty cases on layers were searched again, from another seed and with twice the effort. In r²SCAN+rVV10, 76 bound states moved by 0.06 eV on average (5% of the binding), and three were lower by 0.2 to 0.9 eV. 126 reactions' tops moved by 0.15 eV (13% of their mean distance from the gas's level): 12 were lower by 0.2 to 1.3 eV, and 14 higher by 0.2 to 1.0. So the fastest rate at 250 °C moved over a hundredfold on 17 of 75 faces. Both searches share their potentials and their rules for sites, and can miss the same path. These are calculated steps on ideal slabs, and no forecast of whether or where a film grows, even where the methods agree. A rule that we built on such steps called 22 of 50 published cases of selective deposition rightly (44%), where always saying “no selectivity” gets 25."], "members": [{"member": "AcOH [acetic acid]", "note": "O–H* + Hf(NMe₂)₄ → O–Hf(NMe₂)₃* + HNMe₂. Its top is a constrained structure, and no saddle. Somewhere on its path other bonds changed too, or an inhibitor was pushed up.", "r²SCAN+rVV10": -2.5, "rev-vdW-DF2": -1.85, "optB88-vdW": -2.42}, {"member": "EtOH [ethanol]", "note": "O–H* + Hf(NMe₂)₄ → O–Hf(NMe₂)₃* + HNMe₂.", "r²SCAN+rVV10": -1.11, "rev-vdW-DF2": -0.45, "optB88-vdW": -0.93}, {"member": "Hacac [acetylacetone (enol)]", "note": "O–H* + Hf(NMe₂)₄ → O–Hf(NMe₂)₃* + HNMe₂, where the product has changes beyond this equation (1 more N–H bond formed with the surface's H). Somewhere on its path other bonds changed too, or an inhibitor was pushed up.", "r²SCAN+rVV10": -1.64, "rev-vdW-DF2": -1.14, "optB88-vdW": -1.63}, {"member": "SiMe₂(NMe₂)₂ [bis(dimethylamino)dimethylsilane]", "note": "O–H* + Hf(NMe₂)₄ → O–Hf(NMe₂)₃* + HNMe₂. Its top is a constrained structure, and no saddle. Somewhere on its path other bonds changed too, or an inhibitor was pushed up. Its products apart lie higher still.", "r²SCAN+rVV10": -3.35, "rev-vdW-DF2": -2.77, "optB88-vdW": -3.28}, {"member": "SiMe₃(NMe₂) [(dimethylamino)trimethylsilane]", "note": "O–H* + Hf(NMe₂)₄ → O–Hf(NMe₂)₃* + HNMe₂. Its top is a constrained structure, and no saddle.", "r²SCAN+rVV10": -0.29, "rev-vdW-DF2": -0.29, "optB88-vdW": -0.43}, {"member": "aniline", "note": "Hf(NMe₂)₄ → C₈H₂₃HfN₄* + H*, by C–H scission.", "r²SCAN+rVV10": -0.31, "rev-vdW-DF2": -0.14, "optB88-vdW": -0.53}, {"member": "pyridine", "note": "O–H* + Hf(NMe₂)₄ → O–Hf(NMe₂)₃* + HNMe₂. Its top is a constrained structure, and no saddle.", "r²SCAN+rVV10": -2.92, "rev-vdW-DF2": -2.43, "optB88-vdW": -2.92}]}]}